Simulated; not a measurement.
{"formula": "Y2Pd8As", "space_group": "P4/mmm", "property": "plasma frequency and Fermi velocity", "method": {"name": "r²SCAN", "program": "The DFT code and BoltzTraP2 26.3.1", "known_error": "In our tests on 28 metals, its plasma frequencies missed the measured ones by 13% in the median and were mostly too high, most of all in the magnets Fe and FeSn, at 1.7 and 2.6 times the measured."}, "notes": ["BoltzTraP2 interpolated the bands from 115 irreducible k-points. The sums over the Fermi surface are at 300 K, without spin–orbit coupling. The plasma frequency is Drude's, unscreened. All electrons are taken to have one mean free path λ, which isn't calculated. Correlations that make electrons heavier are left out."], "structure": {"cell": {"a": 4.092, "c": 11.147}, "sites": [["Y", "2g", 0, 0, 0.3193], ["Pd", "2e", 0, 0.5, 0.5], ["Pd", "2h", 0.5, 0.5, 0.3175], ["Pd", "4i", 0, 0.5, 0.1311], ["As", "1c", 0.5, 0.5, 0]], "relaxed_in": "r²SCAN", "starting_structure": "a guess, made by putting other elements into another crystal's structure, and relaxing or resizing it with learned potentials"}, "values": {"plasma_frequency_eV": 3.13, "rms_fermi_velocity_1e5_m_per_s": 5.59, "resistivity_times_mean_free_path_1e-16_ohm_m2": 32.8, "lowest_plasma_frequency_eV": 1.65, "highest_plasma_frequency_eV": 3.65, "resistivity_times_mean_free_path_along_best_axis_1e-16_ohm_m2": 25.6, "resistivity_times_mean_free_path_along_worst_axis_1e-16_ohm_m2": 76.0}, "ground_state": {"method": "r²SCAN", "program": "dft", "energy_above_hull_meV_per_atom": 0, "magnetic_order": "none"}, "notes_on_the_results": {"notes": ["The plasma frequency is 3.65 eV in the ab plane and 1.65 along c, with a root mean square of 3.13. On their own k-mesh, these sums have 0.20 states per eV and atom at the Fermi level.", "The resistivity times λ is 25.6 × 10⁻¹⁶ Ω m² in the ab plane and 76.0 along c, with a harmonic mean of 32.8."]}, "run_times": {"this_property": ["r²SCAN single point with band energies (11 atoms, 256 k-points, bands at 50 k-points): 20 s on 4 vCPUs (AMD EPYC).", "r²SCAN single point with band energies, 2 runs (11 atoms, 256 k-points): 10 s (bands at 115 k-points) and 21 s (bands at 320 k-points) on 16 vCPUs (AMD EPYC).", "BoltzTraP2, band interpolation and Boltzmann transport, 2 runs (11 atoms, 4 bands): 6 s (50 irreducible k-points) and 6 s (115 irreducible k-points) on 4 vCPUs (AMD EPYC).", "Together these used 10 vCPU-minutes."]}}